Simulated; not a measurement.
{"formula": "Ba2Sb2O2Se3", "space_group": "C2/m", "property": "band gap", "method": {"name": "HSE06, without phonons or spin–orbit coupling, but for the values that name the coupling", "program": "dft", "known_error": "In our tests on 150 semiconductors to which it gave 1 to 4 eV, HSE06 missed the measured gap by 0.3 eV on average, and was up to about 1 eV too narrow in ionic ones."}, "notes": ["The change that spin–orbit coupling makes to the gap is from HSE06 made self-consistent with it.", "In our tests on 16 gaps under 4 eV, HSE06 with the coupling was 0.2 eV narrower than measured on average, and it can be 1 eV narrower in an ionic crystal.", "Coordinates of k are in the reciprocal axes of the conventional cell."], "structure": {"cell": {"a": 13.799, "b": 4.124, "c": 9.844, "beta": 124.41}, "sites": [["Ba", "4i", 0.0937, 0, 0.3903], ["Sb", "4i", 0.3129, 0, 0.8584], ["O", "4i", 0.3152, 0, 0.662], ["Se", "2a", 0, 0, 0], ["Se", "4i", 0.3586, 0, 0.2843]], "relaxed_in": "r²SCAN+rVV10", "starting_structure": "a guess, made by putting other elements into another crystal's structure, and relaxing or resizing it with learned potentials"}, "values": {"band_gap_eV": 1.45, "gap_type": "direct", "valence_top_at": "zone-boundary point k = (1, 0, 0)", "conduction_bottom_at": "zone-boundary point k = (1, 0, 0)", "least_direct_gap_eV": 1.45, "band_gap_with_spin_orbit_eV": 1.38, "least_direct_gap_with_spin_orbit_eV": 1.38}, "ground_state": {"method": "r²SCAN+rVV10", "program": "dft", "energy_above_hull_meV_per_atom": 0, "band_gap_eV": 1.17, "band_gap_with_spin_orbit_eV": 1.11, "magnetic_order": "none"}, "notes_on_the_results": {"notes": ["The conduction bands are as low at a point near k = (0.83, 0, −0.67), to within 0.01 eV."]}, "run_times": {"this_property": ["HSE06 single point with band energies, 2 runs (9 atoms): 10 s (24 k-points, bands at 1 k-point) and 27 s (81 k-points, bands at 7 k-points) on 16 vCPUs (AMD EPYC).", "HSE06+SOC single point with band energies (9 atoms, 24 k-points, bands at 1 k-point): 91 s on 16 vCPUs (AMD EPYC).", "Together these used 34 vCPU-minutes."]}}